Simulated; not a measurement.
{"formula": "KMo2S4", "space_group": "P2", "property": "effective masses", "method": {"name": "r²SCAN without spin–orbit coupling or phonons, as the bare bands' conductivity masses, averaged over each edge's carriers at 300 K", "program": "The DFT code and BoltzTraP2 26.3.1"}, "notes": ["A carrier's mass is the harmonic mean over directions.", "The distance to the next band is the least at one k-point, among the states within 0.1 eV of the edge.", "Values are capped at 50 mₑ. A heavier mass is only rough, and the interpolation's noise can make it far too light.", "Coordinates of k are in the reciprocal axes of the conventional cell."], "caution": "Some of these results are doubtful; see the notes after them.", "structure": {"cell": {"a": 6.612, "b": 5.763, "c": 15.919, "beta": 90.7}, "sites": [["K", "1a", 0, 0, 0], ["K", "1b", 0, 0.2085, 0.5], ["K", "1c", 0.5, 0.2619, 0], ["K", "1d", 0.5, 0.709, 0.5], ["Mo", "2e", 0.0162, 0.3457, 0.7493], ["Mo", "2e", 0.2465, 0.7375, 0.756], ["Mo", "2e", 0.2542, 0.7346, 0.2427], ["Mo", "2e", 0.4765, 0.3478, 0.7502], ["S", "2e", 0.0003, 0.6234, 0.8588], ["S", "2e", 0.0056, 0.9558, 0.3281], ["S", "2e", 0.2442, 0.4661, 0.6432], ["S", "2e", 0.2484, 0.1236, 0.8389], ["S", "2e", 0.2512, 0.133, 0.1687], ["S", "2e", 0.2573, 0.4471, 0.3488], ["S", "2e", 0.4926, 0.9618, 0.6725], ["S", "2e", 0.498, 0.6349, 0.8593]], "relaxed_in": "r²SCAN", "starting_structure": "a guess, made by putting other elements into another crystal's structure, and relaxing or resizing it with learned potentials"}, "values": {"electron_mass_mₑ": 1.3, "electron_masses_by_direction_mₑ": {"along a": 0.81, "along b": 1.1, "along c": 15}, "electron_density_of_states_mass_mₑ": 1.8, "effective_density_of_conduction_states_at_300_K_per_cm3": 6e+19, "conduction_bottom_at": "zone-boundary point k = (0, 0.5, 0)", "distance_to_the_next_conduction_band_eV": 0.0, "hole_mass_mₑ": 2.0, "hole_masses_by_direction_mₑ": {"along a": 0.87, "along b": 3.2, "along c": "over 50"}, "hole_density_of_states_mass_mₑ": 4.4, "effective_density_of_valence_states_at_300_K_per_cm3": 2.3e+20, "valence_top_at": "near k = (0.5, 0.32, 0)", "distance_to_the_next_valence_band_eV": 0.01}, "ground_state": {"method": "r²SCAN", "program": "dft", "energy_above_hull_meV_per_atom": 0, "magnetic_order": "none"}, "notes_on_the_results": {"notes": ["Holes, whose edge lies at a point near k = (0.5, 0.32, 0): 0.87 mₑ along a, 3.17 along b and 59 along c, with a harmonic mean of 2.02. Their density-of-states mass, with all bands and valleys, is 4.38 mₑ. At the edge's own wavevector, the next band lies 0.03 eV lower. Among the states within 0.1 eV of the edge, that vertical distance falls to about 0.01 eV.", "The gap of these bands, 0.28 eV, is well under HSE06's with spin–orbit coupling, 0.70, so their edges may be other states than the real ones, or have other shapes.", "The remaining notes are on the crystal's structure and ground state.", "The crystal's relaxation began in space group P1 with 28 atoms in the primitive cell, and ended within 0.03 Å of the higher symmetry of space group P2.", "In r²SCAN, a gap as narrow as this crystal's is often half the real one, or less."], "on_the_method": {"known_error": "These bands' gap is far from HSE06's, which our tests don't cover, and a light band's mass can then be off by a factor of two or more."}}, "run_times": {"this_property": ["r²SCAN single point with band energies, 6 runs (28 atoms, 36 k-points): from 28 s (bands at 1 k-point) to 4.1 min (bands at 320 k-points) on 16 vCPUs (Intel Xeon), summing to 13 min.", "BoltzTraP2, band interpolation and Boltzmann transport (28 atoms, 6 bands, 575 irreducible k-points): 5 s on 4 vCPUs (Intel Xeon).", "Together these used 3.5 vCPU-hours."]}}